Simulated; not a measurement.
{"property": "energy of slip along a plane", "host": "Cu3Pt", "host_structure": "L1₂", "slip": "slip by 1/2[1 1 0] on (0 0 1)", "series": ["The slip by 1/2[1 1 0] on (0 0 1) in L1₂ crystals", "Slip in L1₂ Cu3Pt"], "definition": "It's the generalised stacking-fault energy: the excess over the perfect crystal, for each unit of area, as the crystal above a plane slips on that below. Its highest value is the unstable fault energy, and isn't a dislocation's Peierls barrier. On the straight path the atoms and the cell relax only along the normal. No atom relaxes along the vector, and the plane keeps its smallest cell, so a lower route may exist. Where the plane has unlike gaps between its layers of atoms, the curve is for one of them, which the structure shows.", "method": "r²SCAN, with plane waves and PAW, in a leaning periodic cell of 24 atoms with no vacuum, and one slip plane in its 22 Å. The learned potential PET-MAD mapped 99 shifts, up to 0.9 Å to either side of the straight path. It found no route over 4% lower, and r²SCAN's top fell by under 2% when it was shaken and freed sideways. The plane waves faded out smoothly about a cutoff of 570 eV, with Gaussian smearing of 0.2 eV, and energies are taken to zero width. It was relaxed on 9×9×1 k-points, and its energy is on 15×15×2. The DFT code's search for lower electronic states ran on each final structure, and included magnetic ones. PBEsol, RPBE and LDA repeated the highest points and the end as single points on r²SCAN's structures, at 360, 360 and 360 eV. The structures were scaled by 0.995 for PBEsol, 1.022 for RPBE and 0.985 for LDA, which brings the pure host to that functional's own volume. There is no spin–orbit coupling, and no vibration or temperature. Neighbours are listed out to 3.18 Å, or to 1.22 times the nearest one's distance if that is more.", "known_errors": "The energy of slip hasn't been checked against measurements. Cells half as long again moved six curves' tops by 0.3% on average. A search on a wider grid, with about four times the points, found no lower unbroken path for any of 20 curves drawn at random.", "geometry_r2SCAN": {"vector_in_the_printed_cells_ang": [-1.842, -1.842, 0.0], "its_length_ang": 2.605, "gap_between_the_atomic_planes_ang": 1.842}, "straight_path": {"highest_energy_mJ_per_m2": {"r2SCAN": 850, "PBEsol": 926, "RPBE": 731, "LDA": 959}, "its_share_of_the_vector": 0.5, "steepest_slope_r2SCAN_GPa": 10.96, "curve_r2SCAN": {"share_of_the_vector": [0.1, 0.2, 0.3, 0.4, 0.5, 0.6, 0.7, 0.8, 0.9, 1.0], "energy_mJ_per_m2": [140, 416, 655, 801, 850, 802, 653, 406, 118], "restoring_stress_GPa": [9.6, 10.71, 7.61, 3.85, 0.19, -3.57, -7.61, -10.99, -9.94, 0.0], "expansion_along_the_normal_ang": [0.05, 0.14, 0.22, 0.27, 0.28, 0.25, 0.2, 0.11, 0.01, -0.04], "shortest_distance_across_the_plane_ang": ["Cu–Cu 2.52", "Pt–Cu 2.50", "Cu–Cu 2.51", "Cu–Cu 2.51", "Cu–Cu 2.51", "Cu–Cu 2.51", "Cu–Cu 2.50", "Cu–Cu 2.49", "Cu–Cu 2.51", "Cu–Cu 2.60"]}, "at_the_highest_point_r2SCAN": {"on_the_coarser_mesh_mJ_per_m2": 869, "nearest_inequivalent_atoms": [{"element": "Pt", "height_ang": -4.74, "neighbours_ang": "4 Cu at 2.600, 8 Cu at 2.607", "bader_charge_e": -0.68}, {"element": "Cu", "height_ang": -2.9, "neighbours_ang": "2 Pt at 2.592, 2 Cu at 2.596, 2 Pt at 2.600, 6 Cu at 2.606", "bader_charge_e": 0.23}, {"element": "Pt", "height_ang": -1.08, "neighbours_ang": "2 Cu at 2.516, 4 Cu at 2.592, 4 Cu at 2.605", "bader_charge_e": -0.64}, {"element": "Cu", "height_ang": -1.07, "neighbours_ang": "2 Cu at 2.512, 4 Cu at 2.596, 4 Pt at 2.605", "bader_charge_e": 0.22}, {"element": "Cu", "height_ang": 2.91, "neighbours_ang": "4 Cu at 2.595, 4 Cu at 2.605, 4 Pt at 2.605", "bader_charge_e": 0.22}, {"element": "Pt", "height_ang": 2.91, "neighbours_ang": "8 Cu at 2.600, 4 Cu at 2.605", "bader_charge_e": -0.69}], "cell_ang": [[3.684, 0.0, 0.0], [0.0, 3.684, 0.0], [-0.921, -0.921, 22.379]], "atoms_ang": ["Cu 0.000 1.842 0.868", "Cu 1.842 0.000 0.868", "Cu 1.842 1.842 2.708", "Pt 0.000 0.000 2.710", "Cu 0.000 1.842 4.552", "Cu 1.842 0.000 4.552", "Cu 1.842 1.842 6.388", "Pt 0.000 0.000 6.398", "Cu 0.000 1.842 8.233", "Cu 1.842 0.000 8.233", "Cu 1.842 1.842 10.062", "Pt 0.000 0.000 10.057", "Cu 2.763 0.921 12.210", "Cu 0.921 2.763 12.210", "Cu 0.921 0.921 14.038", "Pt 2.763 2.763 14.042", "Cu 2.763 0.921 15.881", "Cu 0.921 2.763 15.881", "Cu 0.921 0.921 17.723", "Pt 2.763 2.763 17.719", "Cu 2.763 0.921 19.562", "Cu 0.921 2.763 19.562", "Cu 0.921 0.921 21.405", "Pt 2.763 2.763 21.405"]}}, "perfect_crystal_r2SCAN": {"space_group": "Pm-3m (221)", "unstrained_cell_to_which_the_indices_refer": {"a_ang": 3.684, "b_ang": 3.684, "c_ang": 3.684, "alpha": 90.0, "beta": 90.0, "gamma": 90.0}, "bulk_modulus_at_fixed_shape_and_sites_GPa": 189, "atoms": [{"element": "Cu", "neighbours_ang": "8 Cu at 2.605, 4 Pt at 2.605", "bader_charge_e": 0.23}, {"element": "Pt", "neighbours_ang": "12 Cu at 2.605", "bader_charge_e": -0.68}]}, "run_times": ["r²SCAN relaxation of the perfect crystal, in the DFT code (4 atoms): 32 s on 8 vCPUs (AMD EPYC).", "a search of paths of slip on the learned potential PET-MAD (16 atoms): 32 s on 16 vCPUs (AMD EPYC).", "r²SCAN single points of the perfect crystal, in the DFT code (24 atoms): 902 s on 8 vCPUs (AMD EPYC).", "r²SCAN relaxations and single points along a slip, in the DFT code, 2 runs (24 atoms): 661 to 6,441 s each on 16 vCPUs (Intel Xeon).", "PBEsol search for the perfect crystal's volume, in the DFT code (4 atoms): 16 s on 8 vCPUs (Intel Xeon).", "PBEsol single points on r²SCAN's structures, in the DFT code (24 atoms): 208 s on 16 vCPUs (Intel Xeon).", "RPBE search for the perfect crystal's volume, in the DFT code (4 atoms): 22 s on 8 vCPUs (Intel Xeon).", "RPBE single points on r²SCAN's structures, in the DFT code (24 atoms): 958 s on 16 vCPUs (Intel Xeon).", "LDA search for the perfect crystal's volume, in the DFT code (4 atoms): 14 s on 8 vCPUs (Intel Xeon).", "LDA single points on r²SCAN's structures, in the DFT code (24 atoms): 343 s on 16 vCPUs (Intel Xeon)."]}